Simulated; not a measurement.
{"reaction": "Al(N(CH3)2)3 + HBr → Al(N(CH3)2)2Br + HN(CH3)2", "what": "Protolysis in the gas: the Br of HBr takes the place of N(CH3)2 on Al, and that leaves with its H.", "about": "One reaction of two uncharged molecules in the gas. The first is a precursor for atomic layer or chemical vapour deposition, a fragment of one or the product of its earlier exchanges, and the other a co-reactant, etchant, by-product or radical that it may meet. Such reactions run where doses overlap, and are only analogues of those on a surface. The reaction was listed by rule, so the same pair may react faster in another way, and its molecules may never have been made. Each is taken as a monomer, though some, such as BH3 and many of Al's, dimerise. Formulas show which atoms are joined, and no multiple bonds.", "method": {"program": "PySCF 2.15.1, in Gaussian basis sets with density fitting. Elements beyond Kr have scalar-relativistic core potentials, and lighter ones no relativity.", "search": "The learned potential OrbMol-v2 searched each molecule's shapes, conformers and spins. It sought the path from random guesses with the bonds half made, and by drawing the free molecules together, and followed each saddle down on both sides. Isomers of one complex are taken to interconvert freely.", "structures": "The lowest few forms of each molecule and the lowest path's saddles were relaxed in ωB97X-D3(BJ), in def2-TZVP with def2-SVP on C and H. So were that path's intermediates, and the reactants' complex and the deepest one where the potential binds them by over 34 kJ/mol, in one whole spin. That functional also gave the harmonic vibrations (by finite differences), the dipoles, the Mayer bond orders and the Hirshfeld charges, whose free atoms are spherical, spin-restricted Hartree–Fock ones.", "energies": "Single points on those structures in def2-TZVPD, with no counterpoise correction. ωB97M-V is the main method, and each molecule has the spin that is lowest in it. Open shells are unrestricted, and so is a singlet saddle, pair's complex or molecule with a partly filled d shell, where ωB97X-D3(BJ) finds that lower. Those states were tested for stability only in that functional, from which the others start. The d⁰ molecules of Cr, Ru and Os were tested too, unless a doubt says otherwise, but are taken as open shells only where all four functionals prefer that by 8 kJ/mol or more, since exact exchange favours it. Other singlet molecules are restricted and untested. r²SCAN has no exact exchange, and usually puts barriers too low. Spin–orbit coupling is left out, but for the levels of free O, OH and halogen atoms, which are from separate first-order PBE0 runs in our DFT code.", "thermal_terms": "Ideal gases at 1 bar, of rigid rotors with unscaled harmonic vibrations, each in one conformer. The entropy of modes under about 100 cm⁻¹ is damped by Grimme's formula. All the methods share these terms.", "rates": "Transition-state theory from the free reactants over each saddle, with Eckart's tunnelling. That is in series with their meeting, as hard spheres 5 Å across, and with the products' parting, by detailed balance with such a meeting (or for a single product, with its falling apart at kT/h). They're forward rates, in the limit of high pressure, with any complex in a steady state. An error of 10 kJ/mol changes one eightfold at 300 °C. The shared entropies' error can be tenfold too, and isn't in the spread."}, "known_errors": ["Against measurements on small molecules, ωB97M-V missed three of our five marks. Its reaction enthalpies are off by 7 kJ/mol on average (8%) in 27 cases with no transition metal, which passed, and by 20 (24%) in 14 with one, which missed. Its 16 rates of abstraction are off threefold on average, which passed. Its 12 other rates are off twentyfold, and their changes between like cases by 106%, which missed. The worst are its only two of transition metals: Ti(NMe2)4 with NH3 is ten million times too slow, for no known reason, and Fe(CO)4 with H2, which changes spin, 20,000 times too fast. Its 20 activation energies are off by 7 kJ/mol (42%), which missed. In that order CCSD(T), which lacks that Ti case, is off by 6%, 16%, elevenfold, eightfold and 21%. Four more cases have no calculated rate. Nearly all the rates are of silanes and germanes, and none is of Mo, W, Ru, Rh or Ir, nor of an exchange between centres, a silylation, an addition to an oxo or a transfer of O.", "In 47 random cases with a rate, most of them small, a separate search from other random starts gave one over ten times higher in 1 (2%), by 300,000 times, and over ten times lower in 2.", "DFT refines only the potential's lowest saddle for a stage, unless that fails. "], "molecules": {"Al(N(CH3)2)3": {"spin": "singlet", "reacting_bonds": ["Al–N 1.78 Å, order 1.11"], "charges_e": ["Al +0.58"], "dipole_D": 0.0, "symmetry_number": 6}, "HBr": {"spin": "singlet", "reacting_bonds": ["H–Br 1.42 Å, order 0.99"], "dipole_D": 0.95, "symmetry_number": 1}, "Al(N(CH3)2)2Br": {"spin": "singlet", "reacting_bonds": ["Al–Br 2.26 Å, order 1.12"], "charges_e": ["Al +0.54"], "dipole_D": 2.36, "symmetry_number": 2}, "HN(CH3)2": {"spin": "singlet", "reacting_bonds": ["H–N 1.01 Å, order 0.98"], "dipole_D": 1.07, "symmetry_number": 1}}, "reaction_enthalpy_at_298_K_kJ_mol": {"ωB97M-V": -79.8, "PW6B95-D3(BJ)": -81.6, "PBE0-D3(BJ)": -84.5, "r²SCAN-D4": -80.6, "range": "4.7 kJ/mol, 6% of their mean size", "signs": "agree"}, "of_which_zero_point_kJ_mol": 14.5, "reaction_entropy_at_298_K_J_mol_K": 38.3, "ωB97M-V_reaction_free_energy_at_1_bar_kJ_mol": {"100 °C": -94.2, "200 °C": -98.0, "300 °C": -101.6, "400 °C": -105.2}, "paths": [{"whole_spin": "singlet", "tries": 76, "path": "The lowest found. A lower one may exist.", "stages": [{"no_barrier": "On the potential the free reactants can fall together into the products' complex with no barrier. ωB97X-D3(BJ) single points at 19 places on that approach, from +3 to -245 kJ/mol over those molecules in their lowest spins, show none over 4 kJ/mol, though one between two of them wouldn't show, and that functional and basis tend to bind more than ωB97M-V does."}], "lowest_complexes_found": [{"what": "the products' complex", "enthalpy_over_the_free_reactants_at_298_K_kJ_mol": {"ωB97M-V": -208.7, "PW6B95-D3(BJ)": -206.2, "PBE0-D3(BJ)": -211.7, "r²SCAN-D4": -207.1, "range": "5.5 kJ/mol, 3% of their mean size", "signs": "agree"}, "entropy_at_298_K_J_mol_K": -135.9, "parting": ["Al–N 2.03 Å, order 0.58", "H–Br 3.16 Å, order 0.00"], "forming": ["Al–Br 2.32 Å, order 1.01", "H–N 1.02 Å, order 0.94"], "charge_on_the_first_reactants_atoms_e": 0.12}]}], "rates": {"no_saddle": "The methods enter only by the reaction's free energy, so their agreement says nothing of the rate's error.", "°C": [100, 200, 300, 400], "log10_rate_constant_cm3_per_molecule_and_s": {"hard spheres": [-9.5, -9.5, -9.4, -9.4]}, "ωB97M-V_log10_chance_per_collision": [0.0, 0.0, 0.0, 0.0], "ωB97M-V_limited_at_300_°C_by": "the reactants' meeting, so this is only a ceiling, and the need to line up can make the real rate far lower"}, "doubts": ["Some of these results are doubtful; see the notes after them."], "notes_on_the_results": {"doubts": ["At 100 °C and 1 bar a complex's free energy in ωB97M-V is 63 kJ/mol under both the free reactants' and the products'. So once collisions have cooled it the pair can be held there, and the products may come far more slowly than this rate, which counts only free reactants."]}, "run_times": ["search over shapes, conformers and spins, with the learned potential OrbMol-v2 (28 atoms): 123 s on 16 vCPUs (AMD EPYC).", "ωB97X-D3(BJ) relaxations and vibrations, and single points in four functionals, in PySCF (28 atoms): 1,302 s on 16 vCPUs (AMD EPYC).", "search over shapes, conformers and spins, with the learned potential OrbMol-v2, 3 runs (2 to 20 atoms): 14 to 68 s each on 4 vCPUs (AMD EPYC).", "ωB97X-D3(BJ) relaxations and vibrations, and single points in four functionals, in PySCF, 2 runs (2 to 10 atoms): 10 to 95 s each on 4 vCPUs (AMD EPYC).", "ωB97X-D3(BJ) relaxations and vibrations, and single points in four functionals, in PySCF (20 atoms): 1,232 s on 8 vCPUs (AMD EPYC).", "search for a reaction's path, with the learned potential OrbMol-v2 (30 atoms): 2,062 s on 16 vCPUs (AMD EPYC).", "ωB97X-D3(BJ) single points along a path, in PySCF (30 atoms): 461 s on 16 vCPUs (AMD EPYC).", "ωB97X-D3(BJ) relaxation of a complex, its vibrations, and single points in four functionals, in PySCF (30 atoms): 6,445 s on 16 vCPUs (AMD EPYC)."]}